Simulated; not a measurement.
{"material": "Fm-3m Au(111) on I-42d CuAlSe₂(103)", "family": "metals on semiconductors and insulators", "design": {"substrate": "CuAlSe2", "film": "Au", "fit": 1}, "method": "One abrupt interface between two stoichiometric slabs in vacuum, at 0 K, with the film strained to the substrate. Indices are on the axes of each space group's standard setting. Each crystal was relaxed beforehand in r²SCAN+rVV10 in VASP. The learned potential PET-MAD ranked its faces and endings, and with D3 chose the arrangement, and but for magnetic metals and some other magnets set the film's thinning and inner displacements and each slab's far face, which DFT holds as they are. r²SCAN+rVV10 in our DFT code (PAW, 480 eV, dipole correction) relaxed up to 6 Å on each side of the interface, and the same atoms of each slab alone, for up to three pairs of endings. The values are those of the pair with the highest work of separation less the cost of its two cuts, which is the potential's less what the bare slabs gain in DFT. Band edges are those of the unstrained bulk crystals in HSE06, plus any spin–orbit shift from r²SCAN in VASP, lined up by the atoms' potentials in each slab's middle, and followed to the interface along any field there.", "check_against_measurements": {"summary": "The barriers were compared with published measurements on 249 pairs, whatever face was measured and with a pair's two barriers related by its measured gap, and were 0.45 eV off for electrons and 0.53 for holes (root mean square), with the largest misses on wide gaps. Their differences between two substrates under one metal beat predicting none, though for electrons only narrowly without the gaps of over 5 eV, but those between two metals on one substrate didn't: they were 0.44 eV off against 0.38, though 70% of those measured at 0.2 eV or more had the right sign. The works were compared with those of 62 pairs, mostly from liquid drops on ceramics or glass and then raised by 28% (the median by which the solid metals' calculated surface energies exceed their liquids' measured surface tensions), and were 0.76 J/m² too high on average, most of all on nitrides, SiC and diamond, and their differences were worse than predicting none (1.04 against 0.54 J/m²). The dipole is unchecked. Where two metals' barriers were calculated to differ by 0.65 eV or more, the measured difference was typically a third of that, so a ranking of metals is the calculation's, and may not hold in real contacts. The 25 electron barriers that were calculated at 0.6 eV or less, with 1.5 eV or more for holes, were 0.5 eV too low on average. About a fifth of the library was added after this comparison: most of its magnets, ordered alloys and semimetals, every crystal of over 24 atoms, and those with Pr, Nd or a noble gas. Eleven electron barriers with those metals, seven of them Cr's, were then 0.77 eV off, or 0.43 without Cr on BN, which was 2.2 eV too low. Three more were stopped unfinished.", "properties": {"electron barrier": {"bar": "missed, with an error in a change of substrate of 0.63 eV, against a bar of 0.40 and 1.31 for predicting no change", "least_change_taken_as_resolved": "0.65 eV"}, "hole barrier": {"bar": "missed, with an error in a change of substrate of 0.80 eV, against a bar of 0.40 and 1.71 for predicting no change", "least_change_taken_as_resolved": "0.8 eV"}}, "failed": {"a barrier's change between two metals on one substrate": "an error of 0.44 eV, against a bar of 0.40 and 0.38 for predicting no change", "work of separation": "an error in a change of 1.04 J/m², against a bar of 0.45 and 0.54 for predicting no change"}}, "warnings": ["Nothing tests whether the two crystals would react, or whether this interface could be grown. Other faces, endings or oxygen contents can give very different values."], "caution": "Some of these results are doubtful; see the notes after them.", "substrate": {"formula": "CuAlSe2", "space_group": "I-42d", "lattice_lengths_A": [5.575, 5.575, 11.013], "face": "(103)", "cells_in_the_ending": 1, "outer_planes_before_relaxing": "Se, Al at 0.4 Å, Se at 0.8 Å, Al at 1.2 Å", "hse06_gap_eV": 2.31, "r2scan_rvv10_gap_without_spin_orbit_coupling_eV": 1.52, "spin_orbit_coupling_included": true, "bare_ionisation_energy_eV": 6.5, "bare_electron_affinity_eV": 4.19}, "film": {"formula": "Au", "space_group": "Fm-3m", "lattice_lengths_A": [4.112, 4.112, 4.112], "face": "(111)", "cells_in_the_ending": 1, "outer_planes_before_relaxing": "Au, Au at 2.4 Å", "note": "The lattice lengths are the unstrained crystal's, and the bare levels the strained film's.", "bare_work_function_eV": 5.3}, "fit": "8 cells of Au(111) on 1 of CuAlSe₂(103), with [10-1] along [010], in 55.8 Å² and 104 atoms; the film is strained by −0.6% and −4.1% in the plane and +3.1% along its normal", "values": {"electron_barrier_eV": 1.4, "hole_barrier_eV": 0.91, "work_of_separation_J_per_m2": 1.03, "shortest_distance_across_A": 2.47, "interface_dipole_eV": -0.29}, "standard_errors": {"work_of_separation_J_per_m2": 0.01, "interface_dipole_eV": 0.19, "shortest_distance_across_A": 0.02}, "definitions": {"electron_barrier_eV": "The substrate's conduction edge less the Fermi level.", "hole_barrier_eV": "The Fermi level less the substrate's valence edge.", "work_of_separation_J_per_m2": "The energy to part the interface into two relaxed slabs, with the film still strained.", "shortest_distance_across_A": "The shortest distance between an atom of the substrate and one of the film.", "interface_dipole_eV": "How far joining raises the film's levels against the substrate's, from where a common vacuum level puts them.", "standard_errors": "Rough allowances for tied endings, a field in a slab, charge in r²SCAN's bands or a semimetal's gap on the k-mesh. They aren't statistical, and leave out the method's own error."}, "search": ["the learned potential PET-MAD, with D3's dispersion, relaxed 32 placings of 2 pairs of endings, and has a work of separation of 0.93 J/m² for this one", "CuAlSe₂ ends, before relaxing and in one cell of its face, in Se, Al at 0.4 Å, Se at 0.8 Å, Al at 1.2 Å"], "other_endings": ["in the same DFT with CuAlSe₂ ending in Cu, Se at 0.4 Å, Cu at 0.8 Å, Se at 1.1 Å, which ranks 0.03 J/m² behind: electron barrier 1.40 eV, hole barrier 0.91 eV, dipole +0.08 eV and work of separation 1.01 J/m² (its joined cell's furthest atom, of Au, moved 0.61 Å)", "another pair of endings ties with the first, in this ranking or in the potential's alone, so its values could have come first"], "bonding": "shortest distance across 2.47 Å (Au–Al, the film's atom first); contacts within 1.17 times their covalent radii and 0.7 Å of both atoms' shortest: Au–Al 7.2 per nm² at 2.47–2.90 Å, Au–Se 7.2 per nm² at 2.59–2.89 Å", "structure": {"cell_A": [[5.575, 0.0, 0.0], [-2.788, 10.013, 0.0], [0.0, 0.0, 50.4]], "symbols": "Cu Se Cu Se Al Se Al Se Cu Se Cu Se Al Se Al Se Cu Se Cu Se Al Se Al Se Cu Se Cu Se Al Se Al Se Cu Se Cu Se Al Se Al Se Cu Se Cu Se Al Se Al Se Cu Se Cu Se Al Se Al Se Cu Se Cu Se Al Se Al Se Au Au Au Au Au Au Au Au Au Au Au Au Au Au Au Au Au Au Au Au Au Au Au Au Au Au Au Au Au Au Au Au Au Au Au Au Au Au Au Au", "substrate_atoms": 64, "positions_from_the_learned_potential_A": [[2.58, 0.67, 8.24], [-1.74, 9.31, 7.4], [-0.47, 7.66, 8.55], [-1.48, 5.57, 7.98], [-0.52, 3.99, 9.29], [4.29, 1.74, 9.26], [-2.7, 9.73, 9.49], [1.44, 7.81, 9.97], [3.12, 5.86, 10.12], [1.38, 4.07, 10.71], [2.74, 2.08, 11.09], [1.38, 0.13, 11.5], [0.03, 8.25, 11.84], [-1.39, 6.34, 12.25], [-0.0, 4.43, 12.64], [4.18, 2.52, 13.03], [-0.0, 0.59, 13.41], [1.38, 8.68, 13.79], [2.79, 6.76, 14.17], [1.39, 4.83, 14.55], [2.79, 2.91, 14.94], [1.41, 0.99, 15.32], [-0.0, 9.08, 15.71], [-1.39, 7.17, 16.1], [-0.0, 5.24, 16.47], [4.17, 3.32, 16.86], [-0.0, 1.4, 17.24], [1.39, 9.48, 17.62], [2.79, 7.57, 18.01], [1.41, 5.65, 18.39], [2.79, 3.73, 18.77], [1.39, 1.82, 19.16], [-0.0, 9.9, 19.54], [-1.41, 7.98, 19.92], [-0.0, 6.06, 20.31], [4.18, 4.13, 20.68], [-0.0, 2.21, 21.07], [4.19, 0.29, 21.46], [2.79, 8.38, 21.84], [1.39, 6.47, 22.23], [2.79, 4.54, 22.6], [1.38, 2.62, 22.99], [2.79, 0.7, 23.37], [-1.39, 8.78, 23.75], [-0.0, 6.87, 24.14], [4.19, 4.95, 24.52], [-0.0, 3.03, 24.9], [4.18, 1.12, 25.29], [2.79, 9.2, 25.67], [1.38, 7.27, 26.06], [2.86, 5.4, 26.49], [1.43, 3.46, 26.76], [2.8, 1.53, 27.2], [-1.33, 9.59, 27.51], [0.05, 7.68, 28.03], [-1.43, 5.85, 28.47], [-0.1, 3.89, 28.55], [4.25, 1.92, 29.05], [2.69, 9.88, 29.28], [1.33, 8.09, 29.99], [2.7, 6.17, 30.43], [1.37, 4.15, 30.42], [2.91, 2.39, 31.01], [1.46, 0.38, 31.06], [-1.18, 7.08, 43.0], [-1.18, 8.74, 40.48], [3.0, 7.9, 38.03], [-1.19, 7.04, 35.53], [-1.15, 8.63, 33.11], [0.22, 4.57, 43.0], [0.21, 6.24, 40.48], [-1.18, 5.4, 38.03], [0.19, 4.55, 35.55], [0.22, 6.19, 33.06], [1.61, 7.08, 43.0], [1.61, 8.74, 40.48], [0.21, 7.9, 38.03], [1.61, 7.02, 35.58], [1.62, 8.63, 33.19], [3.0, 4.57, 43.0], [3.0, 6.24, 40.48], [1.61, 5.4, 38.03], [3.01, 4.56, 35.53], [3.05, 6.21, 32.88], [4.4, 2.07, 43.0], [4.4, 3.74, 40.48], [3.0, 2.89, 38.03], [4.41, 2.05, 35.56], [4.33, 3.68, 32.82], [1.61, 2.07, 43.0], [1.61, 3.74, 40.48], [0.21, 2.89, 38.03], [1.61, 2.07, 35.61], [1.54, 3.74, 33.17], [0.22, 9.58, 43.0], [3.0, 1.23, 40.48], [1.61, 0.39, 38.03], [0.22, 9.53, 35.62], [3.04, 1.17, 33.26], [-2.57, 9.58, 43.0], [0.21, 1.23, 40.48], [4.4, 0.39, 38.03], [-2.57, 9.54, 35.6], [0.16, 1.2, 33.15]], "relaxed_positions_A": [[2.58, 0.67, 8.24], [-1.74, 9.31, 7.4], [-0.47, 7.66, 8.55], [-1.48, 5.57, 7.98], [-0.52, 3.99, 9.29], [4.29, 1.74, 9.26], [-2.7, 9.73, 9.49], [1.44, 7.81, 9.97], [3.12, 5.86, 10.12], [1.38, 4.07, 10.71], [2.74, 2.08, 11.09], [1.38, 0.13, 11.5], [0.03, 8.25, 11.84], [-1.39, 6.34, 12.25], [0.0, 4.43, 12.64], [4.18, 2.52, 13.03], [0.0, 0.59, 13.41], [1.38, 8.68, 13.79], [2.79, 6.76, 14.17], [1.39, 4.83, 14.55], [2.79, 2.91, 14.94], [1.41, 0.99, 15.32], [0.0, 9.08, 15.71], [-1.39, 7.17, 16.1], [0.0, 5.24, 16.47], [4.17, 3.32, 16.86], [0.0, 1.4, 17.24], [1.39, 9.48, 17.62], [2.79, 7.57, 18.01], [1.41, 5.65, 18.39], [2.79, 3.73, 18.77], [1.39, 1.82, 19.16], [0.0, 9.9, 19.54], [-1.41, 7.98, 19.92], [0.0, 6.06, 20.31], [4.18, 4.13, 20.68], [0.0, 2.21, 21.07], [4.19, 0.29, 21.46], [2.79, 8.38, 21.84], [1.39, 6.47, 22.23], [2.79, 4.54, 22.6], [1.38, 2.62, 22.99], [2.79, 0.7, 23.37], [-1.39, 8.78, 23.75], [0.0, 6.87, 24.14], [4.19, 4.95, 24.52], [0.0, 3.03, 24.9], [4.18, 1.12, 25.29], [2.79, 9.2, 25.67], [1.38, 7.27, 26.07], [2.85, 5.4, 26.48], [1.43, 3.46, 26.77], [2.78, 1.52, 27.2], [-1.34, 9.57, 27.52], [0.05, 7.67, 28.03], [-1.44, 5.84, 28.47], [-0.1, 3.87, 28.55], [4.23, 1.91, 29.06], [2.65, 9.87, 29.28], [1.32, 8.06, 30.0], [2.72, 6.16, 30.46], [1.37, 4.15, 30.41], [2.88, 2.37, 31.01], [1.41, 0.39, 31.05], [-1.17, 7.06, 42.98], [-1.17, 8.73, 40.46], [3.01, 7.88, 38.01], [-1.18, 7.05, 35.53], [-1.12, 8.66, 33.11], [0.23, 4.56, 42.98], [0.23, 6.22, 40.46], [-1.17, 5.38, 38.01], [0.21, 4.55, 35.57], [0.24, 6.19, 33.09], [1.62, 7.06, 42.98], [1.62, 8.73, 40.46], [0.23, 7.88, 38.01], [1.62, 7.02, 35.58], [1.65, 8.65, 33.2], [3.02, 4.56, 42.98], [3.01, 6.22, 40.46], [1.62, 5.38, 38.01], [3.02, 4.56, 35.54], [3.08, 6.23, 32.9], [4.41, 2.05, 42.98], [4.41, 3.72, 40.46], [3.01, 2.88, 38.01], [4.43, 2.06, 35.59], [4.32, 3.68, 32.82], [1.62, 2.05, 42.98], [1.62, 3.72, 40.46], [0.23, 2.88, 38.01], [1.62, 2.07, 35.62], [1.54, 3.76, 33.17], [0.23, 9.56, 42.98], [3.01, 1.22, 40.46], [1.62, 0.37, 38.01], [0.23, 9.54, 35.62], [3.05, 1.19, 33.28], [-2.56, 9.56, 42.98], [0.23, 1.22, 40.46], [4.41, 0.37, 38.01], [-2.56, 9.55, 35.6], [0.18, 1.22, 33.18]], "largest_force_eV_per_A": 0.024}, "notes_on_the_results": {"known_limit": "Against measurements of liquid metals on crystals with a gap, this method's works of separation did worse than predicting no change. They are those of ideal, clean faces, and can be many times the measured ones, above all on diamond, SiC and nitrides. Our DFT code often warns that a k-mesh, which is shifted off Γ, lacks the crystal's symmetry. For 107 bulk crystals with that warning, the HSE06 gaps were within 0.1 eV of VASP's. Its effect on the slabs is untested. "}, "run_times": ["structure search with the learned potential PET-MAD and D3 (104 atoms): 143 s on 16 vCPUs (AMD EPYC).", "r²SCAN+rVV10 potentials and edges of a bulk crystal in our DFT code (8 atoms): 7 s on 16 vCPUs (AMD EPYC).", "HSE06 band edges of a bulk crystal in our DFT code (8 atoms): 10 s on 16 vCPUs (AMD EPYC).", "r²SCAN+rVV10 relaxation of a slab in our DFT code, 5 runs (40 to 104 atoms): 87 to 523 s each on 16 vCPUs (AMD EPYC, Intel Xeon).", "r²SCAN+rVV10 single point of a slab in our DFT code, 5 runs (40 to 104 atoms): 55 to 492 s each on 16 vCPUs (AMD EPYC, Intel Xeon)."]}